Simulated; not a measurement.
{"material": "Fd-3m LaRu₂(100) on P-3m1 Sm₂O₂S(01-11)", "family": "metals on semiconductors and insulators", "design": {"substrate": "Sm2O2S", "film": "LaRu2", "fit": 1}, "method": "One abrupt interface between two stoichiometric slabs in vacuum, at 0 K, with the film strained to the substrate. Indices are on the axes of each space group's standard setting. Each crystal was relaxed beforehand in r²SCAN+rVV10 in VASP. The learned potential PET-MAD ranked its faces and endings, and with D3 chose the arrangement, and but for magnetic metals and some other magnets set the film's thinning and inner displacements and each slab's far face, which DFT holds as they are. r²SCAN+rVV10 in our DFT code (PAW, 480 eV, dipole correction) relaxed up to 6 Å on each side of the interface, and the same atoms of each slab alone, for up to three pairs of endings. The values are those of the pair with the highest work of separation less the cost of its two cuts, which is the potential's less what the bare slabs gain in DFT. Band edges are those of the unstrained bulk crystals in HSE06, plus any spin–orbit shift from r²SCAN in VASP, lined up by the atoms' potentials in each slab's middle, and followed to the interface along any field there.", "check_against_measurements": {"summary": "The barriers were compared with published measurements on 249 pairs, whatever face was measured and with a pair's two barriers related by its measured gap, and were 0.45 eV off for electrons and 0.53 for holes (root mean square), with the largest misses on wide gaps. Their differences between two substrates under one metal beat predicting none, though for electrons only narrowly without the gaps of over 5 eV, but those between two metals on one substrate didn't: they were 0.44 eV off against 0.38, though 70% of those measured at 0.2 eV or more had the right sign. The works were compared with those of 62 pairs, mostly from liquid drops on ceramics or glass and then raised by 28% (the median by which the solid metals' calculated surface energies exceed their liquids' measured surface tensions), and were 0.76 J/m² too high on average, most of all on nitrides, SiC and diamond, and their differences were worse than predicting none (1.04 against 0.54 J/m²). The dipole is unchecked. Where two metals' barriers were calculated to differ by 0.65 eV or more, the measured difference was typically a third of that, so a ranking of metals is the calculation's, and may not hold in real contacts. The 25 electron barriers that were calculated at 0.6 eV or less, with 1.5 eV or more for holes, were 0.5 eV too low on average. About a fifth of the library was added after this comparison: most of its magnets, ordered alloys and semimetals, every crystal of over 24 atoms, and those with Pr, Nd or a noble gas. Eleven electron barriers with those metals, seven of them Cr's, were then 0.77 eV off, or 0.43 without Cr on BN, which was 2.2 eV too low. Three more were stopped unfinished.", "properties": {"electron barrier": {"bar": "missed, with an error in a change of substrate of 0.63 eV, against a bar of 0.40 and 1.31 for predicting no change", "least_change_taken_as_resolved": "0.65 eV"}, "hole barrier": {"bar": "missed, with an error in a change of substrate of 0.80 eV, against a bar of 0.40 and 1.71 for predicting no change", "least_change_taken_as_resolved": "0.8 eV"}}, "failed": {"a barrier's change between two metals on one substrate": "an error of 0.44 eV, against a bar of 0.40 and 0.38 for predicting no change", "work of separation": "an error in a change of 1.04 J/m², against a bar of 0.45 and 0.54 for predicting no change"}}, "known_limit": "Against measurements of liquid metals on crystals with a gap, this method's works of separation did worse than predicting no change. They are those of ideal, clean faces, and can be many times the measured ones, above all on diamond, SiC and nitrides. Where our DFT code holds a lanthanide's 4f shell in the core, it uses pslibrary's PAW files with an added f projector. That projector was set by agreement with VASP, so a repeat in VASP isn't wholly independent.", "warnings": ["The 4f electrons of Sm are held in the core, as for a trivalent atom, by pslibrary's PAW files with an added f projector that was set by agreement with VASP.", "Nothing tests how far the two crystals would react in time, or whether this interface could be grown. Other faces, endings or oxygen contents can give very different values."], "substrate": {"formula": "Sm2O2S", "space_group": "P-3m1", "lattice_lengths_A": [3.892, 3.892, 6.72], "face": "(01-11)", "cells_in_the_ending": 1, "outer_planes_before_relaxing": "O, SmS at 0.8 Å, Sm at 1.0 Å, O at 1.8 Å", "on_the_relaxed_bare_face": "each element's outermost atom lies at a depth of 0.0 Å for O, 0.6 Å for Sm and 0.6 Å for S", "hse06_gap_eV": 3.93, "r2scan_rvv10_gap_without_spin_orbit_coupling_eV": 3.23, "spin_orbit_coupling_included": true, "bare_ionisation_energy_eV": 5.82, "bare_electron_affinity_eV": 1.89}, "film": {"formula": "LaRu2", "space_group": "Fd-3m", "lattice_lengths_A": [7.657, 7.657, 7.657], "face": "(100)", "cells_in_the_ending": 1, "outer_planes_before_relaxing": "Ru₂, La at 1.0 Å, Ru₂ at 1.9 Å, La at 2.9 Å", "on_the_relaxed_bare_face": "each element's outermost atom lies at a depth of 0.0 Å for La and 0.2 Å for Ru", "note": "The lattice lengths are the unstrained crystal's, and the bare levels the strained film's.", "bare_work_function_eV": 3.79}, "fit": "3 cells of LaRu₂(100) on 3 of Sm₂O₂S(01-11), with [001] along [1-213], in 87.8 Å² and 153 atoms; the film is strained by +4.4% and −4.4% in the plane and +0.5% along its normal", "values": {"electron_barrier_eV": 1.21, "hole_barrier_eV": 2.72, "work_of_separation_J_per_m2": 1.54, "shortest_distance_across_A": 2.02, "interface_dipole_eV": 0.69}, "standard_errors": {}, "definitions": {"electron_barrier_eV": "The substrate's conduction edge less the Fermi level.", "hole_barrier_eV": "The Fermi level less the substrate's valence edge.", "work_of_separation_J_per_m2": "The energy to part the interface into two relaxed slabs, with the film still strained.", "shortest_distance_across_A": "The shortest distance between an atom of the substrate and one of the film.", "interface_dipole_eV": "How far joining raises the film's levels against the substrate's, from where a common vacuum level puts them."}, "search": ["the learned potential PET-MAD, with D3's dispersion, relaxed 48 placings of 3 pairs of endings, and has a work of separation of 1.62 J/m² for this one", "Sm₂O₂S ends, before relaxing and in one cell of its face, in O, SmS at 0.8 Å, Sm at 1.0 Å, O at 1.8 Å", "LaRu₂ ends, before relaxing and in one cell of its face, in Ru₂, La at 1.0 Å, Ru₂ at 1.9 Å, La at 2.9 Å", "the potential has no spin, and was given Y in place of Sm"], "other_endings": ["in the same DFT with LaRu₂ ending in Ru, La at 1.0 Å, Ru₂ at 1.9 Å, La at 2.9 Å (the cut goes through a plane of Ru₂, and leaves it partly filled, with Ru), which ranks 0.34 J/m² behind: electron barrier 0.95 eV, hole barrier 2.99 eV, dipole +0.46 eV and work of separation 1.39 J/m², with a bare work function of 3.29 eV for LaRu₂ and Ru–O nearest across (its joined cell's furthest atom, of Ru, moved 2.66 Å; less sure, for a rearranged joined cell and a rearranged bare slab)", "in the same DFT with LaRu₂ ending in La, Ru₂ at 1.0 Å, La at 1.9 Å, Ru₂ at 2.9 Å, which ranks 0.75 J/m² behind: electron barrier 0.80 eV, hole barrier 3.13 eV, dipole +0.06 eV and work of separation 0.84 J/m², with a bare work function of 2.74 eV for LaRu₂ and Ru–O nearest across (its joined cell's furthest atom, of S, moved 1.01 Å)"], "bonding": "shortest distance across 2.02 Å (Ru–O, the film's atom first); contacts within 1.17 times their covalent radii and 0.7 Å of both atoms' shortest: Ru–O 2.3 per nm² at 2.02–2.11 Å, La–O 1.1 per nm² at 2.35 Å, Ru–S 2.3 per nm² at 2.43–2.47 Å, La–S 1.1 per nm² at 3.02 Å, Ru–Sm 3.4 per nm² at 3.05–3.63 Å, La–Sm 1.1 per nm² at 3.84 Å", "structure": {"cell_A": [[-1.946, 7.518, 0.0], [-11.676, 0.0, 0.0], [0.0, 0.0, 44.8]], "symbols": "O Sm S Sm O O Sm S Sm O O Sm S Sm O O Sm S Sm O O Sm S Sm O O Sm S Sm O O Sm S Sm O O Sm S Sm O O Sm S Sm O O Sm S Sm O O Sm S Sm O O Sm S Sm O O Sm S Sm O O Sm S Sm O O Sm S Sm O O Sm S Sm O O Sm S Sm O O Sm S Sm O La Ru Ru La Ru Ru La Ru Ru La Ru Ru La Ru Ru La Ru Ru La Ru Ru La Ru Ru La Ru Ru La Ru Ru La Ru Ru La Ru Ru La Ru Ru La Ru Ru La Ru Ru La Ru Ru La Ru Ru La Ru Ru La Ru Ru La Ru Ru La Ru Ru", "substrate_atoms": 90, "positions_from_the_learned_potential_A": [[-3.89, 3.27, 7.26], [-5.84, 2.3, 7.8], [-5.84, 7.44, 7.81], [-3.89, 5.28, 8.2], [-5.84, 4.32, 8.87], [-5.84, 1.73, 9.96], [-3.89, 0.71, 10.61], [-3.89, 6.01, 10.84], [-5.84, 3.78, 11.01], [-3.89, 2.79, 11.67], [-3.89, 0.25, 12.82], [-3.89, 6.73, 13.55], [-5.84, 4.53, 13.71], [-3.89, 2.34, 13.86], [-5.84, 1.3, 14.6], [-3.89, 6.26, 15.83], [-5.84, 5.21, 16.56], [-3.89, 3.02, 16.72], [-5.84, 0.83, 16.88], [-5.84, 7.3, 17.61], [-5.82, 4.75, 18.78], [-3.88, 3.75, 19.47], [-5.83, 1.54, 19.65], [-5.82, 6.84, 19.76], [-3.9, 5.84, 20.5], [-3.86, 3.25, 21.69], [-5.94, 2.35, 22.28], [-7.82, 0.03, 22.53], [-3.86, 5.33, 22.66], [-5.87, 4.47, 22.99], [-11.68, 3.27, 7.26], [-1.95, 2.3, 7.8], [-1.94, 7.44, 7.81], [-11.68, 5.28, 8.2], [-1.95, 4.32, 8.87], [-1.94, 1.73, 9.96], [-11.68, 0.71, 10.61], [-11.68, 6.01, 10.84], [-1.94, 3.78, 11.01], [-11.67, 2.79, 11.67], [-11.68, 0.25, 12.82], [-11.68, 6.73, 13.55], [-1.95, 4.53, 13.71], [-11.68, 2.34, 13.86], [-1.95, 1.3, 14.6], [-11.68, 6.26, 15.83], [-1.95, 5.21, 16.56], [-11.68, 3.02, 16.72], [-1.95, 0.83, 16.88], [-1.95, 7.3, 17.61], [-1.96, 4.74, 18.78], [-11.68, 3.74, 19.43], [-1.96, 1.52, 19.67], [-1.95, 6.83, 19.77], [-11.67, 5.83, 20.39], [-11.66, 3.26, 21.63], [-1.92, 2.3, 22.39], [-3.97, 0.15, 22.83], [-11.62, 5.34, 22.55], [-1.87, 4.48, 23.28], [-7.78, 3.27, 7.26], [-9.73, 2.3, 7.8], [-9.73, 7.44, 7.81], [-7.78, 5.28, 8.2], [-9.73, 4.32, 8.87], [-9.73, 1.73, 9.96], [-7.78, 0.71, 10.61], [-7.79, 6.01, 10.84], [-9.73, 3.78, 11.01], [-7.78, 2.79, 11.67], [-7.78, 0.25, 12.82], [-7.78, 6.73, 13.55], [-9.73, 4.53, 13.71], [-7.78, 2.34, 13.86], [-9.73, 1.3, 14.6], [-7.78, 6.26, 15.83], [-9.73, 5.21, 16.56], [-7.78, 3.02, 16.72], [-9.73, 0.83, 16.88], [-9.73, 7.3, 17.61], [-9.73, 4.75, 18.76], [-7.79, 3.77, 19.4], [-9.73, 1.53, 19.65], [-9.74, 6.84, 19.74], [-7.77, 5.88, 20.4], [-7.84, 3.28, 21.56], [-9.7, 2.3, 22.35], [-11.61, 0.08, 22.55], [-7.82, 5.4, 22.55], [-9.71, 4.39, 23.21], [-6.46, 6.06, 37.54], [-10.0, 3.21, 36.4], [-8.73, 5.59, 36.41], [-6.95, 3.14, 35.66], [-4.67, 5.08, 34.67], [-6.84, 6.3, 34.54], [-9.25, 4.39, 33.62], [-6.37, 4.37, 32.66], [-7.63, 1.93, 32.66], [-7.98, 6.92, 31.74], [-8.15, 3.79, 30.77], [-5.83, 2.51, 30.75], [-5.72, 5.66, 29.67], [-9.97, 3.24, 28.76], [-8.72, 5.65, 28.75], [-7.09, 3.22, 27.93], [-8.93, 7.47, 26.89], [-6.91, 6.24, 26.71], [-9.49, 4.46, 25.56], [-6.25, 4.46, 24.97], [-7.41, 2.39, 25.19], [-1.92, 3.55, 37.54], [-5.46, 0.71, 36.4], [-4.19, 3.09, 36.41], [-2.41, 0.64, 35.66], [-11.8, 2.57, 34.67], [-2.3, 3.8, 34.54], [-4.71, 1.89, 33.62], [-1.83, 1.87, 32.66], [-5.03, 6.94, 32.66], [-3.44, 4.41, 31.74], [-3.61, 1.28, 30.77], [-1.29, 0.0, 30.75], [-1.12, 3.16, 29.77], [-5.35, 0.72, 28.76], [-4.14, 3.05, 28.81], [-2.37, 0.56, 27.96], [-4.51, 5.07, 26.71], [-2.5, 3.85, 27.02], [-4.69, 1.85, 25.71], [-1.85, 1.47, 25.35], [-5.0, 6.97, 25.02], [-9.06, 1.05, 37.54], [-2.86, 5.72, 36.4], [-11.33, 0.58, 36.41], [-11.49, 5.65, 35.66], [-7.26, 0.06, 34.67], [-9.44, 1.29, 34.54], [-2.11, 6.9, 33.62], [-10.91, 6.88, 32.66], [-12.17, 4.43, 32.66], [-10.58, 1.9, 31.74], [-12.69, 6.29, 30.77], [-10.37, 5.02, 30.75], [-8.33, 0.64, 29.75], [-2.68, 5.69, 28.78], [-11.15, 0.55, 28.75], [-11.55, 5.69, 27.78], [-11.56, 2.47, 26.84], [-9.52, 1.29, 26.76], [-1.87, 6.93, 25.42], [-8.33, 0.17, 24.89], [-1.14, 3.83, 25.13]], "relaxed_positions_A": [[-3.89, 3.27, 7.26], [-5.84, 2.3, 7.8], [-5.84, 7.44, 7.81], [-3.89, 5.28, 8.2], [-5.84, 4.32, 8.87], [-5.84, 1.73, 9.96], [-3.89, 0.71, 10.61], [-3.89, 6.01, 10.84], [-5.84, 3.78, 11.01], [-3.89, 2.79, 11.67], [-3.89, 0.25, 12.82], [-3.89, 6.73, 13.55], [-5.84, 4.53, 13.71], [-3.89, 2.34, 13.86], [-5.84, 1.3, 14.6], [-3.89, 6.26, 15.83], [-5.84, 5.21, 16.56], [-3.89, 3.02, 16.72], [-5.84, 0.83, 16.88], [-5.84, 7.3, 17.61], [-5.82, 4.75, 18.84], [-3.88, 3.7, 19.6], [-5.84, 1.52, 19.75], [-5.81, 6.84, 19.9], [-3.88, 5.8, 20.63], [-3.85, 3.2, 21.86], [-5.93, 2.25, 22.53], [-7.81, -0.0, 22.77], [-3.84, 5.32, 22.89], [-5.85, 4.4, 23.23], [-11.68, 3.27, 7.26], [-1.95, 2.3, 7.8], [-1.94, 7.44, 7.81], [-11.68, 5.28, 8.2], [-1.95, 4.32, 8.87], [-1.94, 1.73, 9.96], [-11.68, 0.71, 10.61], [-11.68, 6.01, 10.84], [-1.94, 3.78, 11.01], [-11.67, 2.79, 11.67], [-11.68, 0.25, 12.82], [-11.68, 6.73, 13.55], [-1.95, 4.53, 13.71], [-11.68, 2.34, 13.86], [-1.95, 1.3, 14.6], [-11.68, 6.26, 15.83], [-1.95, 5.21, 16.56], [-11.68, 3.02, 16.72], [-1.95, 0.83, 16.88], [-1.95, 7.3, 17.61], [-1.95, 4.74, 18.84], [-11.67, 3.68, 19.57], [-1.94, 1.5, 19.75], [-1.94, 6.84, 19.89], [-11.67, 5.79, 20.57], [-11.65, 3.22, 21.84], [-1.93, 2.2, 22.65], [-3.93, 0.05, 22.92], [-11.64, 5.33, 22.81], [-1.87, 4.37, 23.61], [-7.78, 3.27, 7.26], [-9.73, 2.3, 7.8], [-9.73, 7.44, 7.81], [-7.78, 5.28, 8.2], [-9.73, 4.32, 8.87], [-9.73, 1.73, 9.96], [-7.78, 0.71, 10.61], [-7.79, 6.01, 10.84], [-9.73, 3.78, 11.01], [-7.78, 2.79, 11.67], [-7.78, 0.25, 12.82], [-7.78, 6.73, 13.55], [-9.73, 4.53, 13.71], [-7.78, 2.34, 13.86], [-9.73, 1.3, 14.6], [-7.78, 6.26, 15.83], [-9.73, 5.21, 16.56], [-7.78, 3.02, 16.72], [-9.73, 0.83, 16.88], [-9.73, 7.3, 17.61], [-9.74, 4.75, 18.82], [-7.79, 3.72, 19.53], [-9.73, 1.51, 19.75], [-9.74, 6.85, 19.87], [-7.78, 5.83, 20.56], [-7.87, 3.25, 21.76], [-9.69, 2.23, 22.66], [-11.62, 0.01, 22.77], [-7.84, 5.38, 22.8], [-9.74, 4.34, 23.58], [-6.53, 6.1, 37.86], [-10.06, 3.26, 36.73], [-8.8, 5.63, 36.73], [-7.02, 3.18, 35.99], [-4.73, 5.12, 35.0], [-6.91, 6.34, 34.87], [-9.32, 4.43, 33.95], [-6.44, 4.41, 32.99], [-7.69, 1.97, 32.99], [-8.05, 6.96, 32.07], [-8.22, 3.83, 31.1], [-5.9, 2.55, 31.08], [-5.79, 5.71, 30.06], [-10.06, 3.27, 29.1], [-8.82, 5.72, 29.08], [-7.14, 3.27, 28.27], [-8.97, 7.45, 27.19], [-6.91, 6.3, 27.02], [-9.46, 4.39, 25.92], [-6.24, 4.46, 25.22], [-7.38, 2.44, 25.44], [-1.99, 3.6, 37.86], [-5.52, 0.75, 36.73], [-4.26, 3.13, 36.73], [-2.48, 0.68, 35.99], [-11.87, 2.61, 35.0], [-2.37, 3.84, 34.87], [-4.78, 1.93, 33.95], [-1.89, 1.91, 32.99], [-5.1, 6.98, 32.99], [-3.51, 4.45, 32.07], [-3.68, 1.32, 31.1], [-1.36, 0.05, 31.08], [-1.18, 3.19, 30.13], [-5.49, 0.77, 29.09], [-4.12, 3.08, 29.14], [-2.45, 0.57, 28.29], [-4.64, 5.12, 27.03], [-2.6, 3.98, 27.37], [-4.75, 1.89, 26.18], [-2.01, 1.46, 25.61], [-5.16, 7.01, 25.17], [-9.13, 1.09, 37.86], [-2.93, 5.76, 36.73], [-11.4, 0.62, 36.73], [-11.56, 5.69, 35.99], [-7.33, 0.11, 35.0], [-9.5, 1.33, 34.87], [-2.18, 6.94, 33.95], [-10.98, 6.92, 32.99], [-12.23, 4.47, 32.99], [-10.64, 1.95, 32.07], [-12.76, 6.34, 31.1], [-10.44, 5.06, 31.08], [-8.42, 0.71, 30.09], [-2.68, 5.73, 29.11], [-11.25, 0.64, 29.07], [-11.59, 5.77, 28.07], [-11.6, 2.5, 27.19], [-9.51, 1.35, 27.04], [-1.97, 7.08, 25.76], [-8.34, 0.23, 25.17], [-1.19, 3.79, 25.52]], "largest_force_eV_per_A": 0.06}, "run_times": ["structure search with the learned potential PET-MAD and D3 (153 atoms): 446 s on 16 vCPUs (AMD EPYC).", "r²SCAN+rVV10 potentials and edges of a bulk crystal in our DFT code (5 atoms): 7 s on 16 vCPUs (AMD EPYC).", "HSE06 band edges of a bulk crystal in our DFT code (5 atoms): 22 s on 16 vCPUs (AMD EPYC).", "r²SCAN+rVV10 relaxation of a slab in our DFT code, 9 runs (63 to 153 atoms): 102 to 1,364 s each on 16 vCPUs (AMD EPYC, Intel Xeon).", "r²SCAN+rVV10 single point of a slab in our DFT code, 3 runs (153 atoms): 195 to 404 s each on 60 vCPUs (AMD EPYC, Intel Xeon).", "r²SCAN+rVV10 single point of a slab in our DFT code, 4 runs (63 to 90 atoms): 54 to 186 s each on 16 vCPUs (AMD EPYC)."]}